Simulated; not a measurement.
{"formula": "Ag(NO3)2", "space_group": "P2_1/c", "property": "a calculation that gave no result", "of": {"calculation": "magnetocrystalline anisotropy", "settings": {"functional": "r2SCAN", "self-consistent": false}}, "method": {"name": "magnetocrystalline anisotropy, for the crystal as relaxed in r²SCAN+rVV10", "program": "dft"}, "notes": ["The remaining notes are on the crystal's structure and ground state.", "Without a U, the gap in r²SCAN+rVV10 of a compound with moments on an open d shell can be several times too narrow.", "r²SCAN+rVV10 can choose the wrong magnetic order, or give one to a crystal that really has none."], "caution": "The crystal's structure or ground state is in some doubt; see the notes after the results.", "structure": {"cell": {"a": 4.392, "b": 6.336, "c": 8.26, "beta": 108.83}, "sites": [["Ag", "2a", 0, 0, 0], ["N", "4e", 0.3088, 0.1845, 0.3295], ["O", "4e", 0.0336, 0.2069, 0.2173], ["O", "4e", 0.3751, 0.198, 0.9608], ["O", "4e", 0.5053, 0.058, 0.3141]], "relaxed_in": "r²SCAN+rVV10", "starting_structure": "a guess, made by putting other elements into another crystal's structure, and relaxing or resizing it with learned potentials"}, "ground_state": {"method": "r²SCAN+rVV10", "program": "dft", "energy_above_hull_meV_per_atom": 0, "magnetic_order": "ferromagnetic", "kind_of_order_is_decided_in_this_method": false}, "notes_on_the_results": {"notes": ["The anisotropy is not settled, since second variation couldn't be solved, and self-consistent runs alone aren't made for an order of so low a symmetry. The finest k-mesh has 72 points, with a smearing of 0.05 eV.", "The remaining notes are on the crystal's structure and ground state.", "The magnetic order is undecided, since the lowest states are too close to rank with confidence.", "The gap depends on the order: in r²SCAN+rVV10 and on the same k-points, another state, with opposed spins and no net moment, has a gap that is 0.26 eV wider."]}, "run_times": {"this_calculation": ["r²SCAN single point with force-theorem magnetic anisotropy, stopped by an error (18 atoms, 72 k-points, spin-polarised): 33 s on 16 vCPUs (AMD EPYC).", "r²SCAN single point (18 atoms, 72 k-points, spin-polarised): 17 s on 16 vCPUs (AMD EPYC).", "pymatgen, Ewald sums of magnetic dipoles: 2 s on 4 vCPUs (Intel Xeon).", "Together these used 13 vCPU-minutes."]}}